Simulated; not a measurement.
{"formula": "Ra2CrN3", "space_group": "P-1", "property": "Bader charges", "method": {"name": "r²SCAN, with Bader's analysis of the density", "program": "our DFT code", "known_error": "In our tests on over 100 crystals, our DFT code's and VASP's mean charges of an element differed by 0.01 e in the median, and by about 0.3 e at most, in perchlorates, where our DFT code's match a calculation with all the electrons."}, "notes": ["Sites are numbered by element in the order of the structure's list, and are given only where an element's atoms differ by 0.05 e or more.", "A Bader charge is not an oxidation state: in a salt it's usually smaller, and in an alloy it also counts how the atoms share the space.", "Our own script averages the atoms' charges, and gives any maximum of the density on a bond between two like atoms of a non-metal or metalloid to those atoms.", "The values leave out spin–orbit coupling.", "The remaining notes are on the crystal's structure and ground state.", "Rough estimates, from structures that learned potentials relaxed, put some other structures of this formula higher, and DFT didn't calculate them.", "Nearly all the compounds of Ra from which the hull is built are copies of like elements' compounds, so a missing competing phase is likelier than usual."], "structure": {"cell": {"a": 6.113, "b": 6.421, "c": 7.198, "alpha": 72.99, "beta": 67.4, "gamma": 63.96}, "sites": [["Ra", "2i", 0.0823, 0.1842, 0.1665], ["Ra", "2i", 0.3389, 0.5585, 0.3074], ["Cr", "2i", 0.3691, 0.0554, 0.6723], ["N", "2i", 0.1507, 0.3316, 0.7264], ["N", "2i", 0.3186, 0.9268, 0.4961], ["N", "2i", 0.4013, 0.8554, 0.886]], "relaxed_in": "r²SCAN", "starting_structure": "a guess, made by putting other elements into another crystal's structure, with its cell estimated from like compounds, by learned potentials and a fit to DFT's volumes"}, "values": {"mean_charges_e": {"Ra": 1.47, "Cr": 1.59, "N": -1.51}, "charges_of_unlike_sites_e": {"N1": -1.55, "N2": -1.49, "N3": -1.48}, "mean_basin_volumes_Å3": {"Ra": 28.1, "Cr": 8.4, "N": 17.1}}, "ground_state": {"method": "r²SCAN", "program": "our DFT code", "energy_above_hull_meV_per_atom": 0, "magnetic_order": "none"}, "notes_on_the_results": {"notes": ["The remaining notes are on the crystal's structure and ground state.", "At its size, the gap in r²SCAN is typically 20 to 40% too narrow, by our tests, and can be under half the real one."]}, "run_times": {"this_property": ["Our DFT code, r²SCAN single point with Bader charges (12 atoms, 180 k-points): 27 s on 16 vCPUs (Intel Xeon)."]}}